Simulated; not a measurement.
{"formula": "Mg6SnO8", "space_group": "Fm-3m", "property": "lattice thermal conductivity", "of": {"temperature_K": 300}, "method": {"name": "the phonons' Boltzmann equation with three-phonon, four-phonon and isotope scattering, and wave-like tunnelling between branches, on forces from r²SCAN", "program": "The DFT code, phono3py 4.13 and FourPhonon 1.3, with our own scripts for the force constants", "known_error": "In our test of r²SCAN near 300 K on 44 crystals that are bonded in three dimensions, it lay typically 13% above single crystals' measured values and 50% above polycrystals', and one in ten was off by a factor of 2."}, "notes": ["The crystal is taken as perfectly ordered, and any mixing of its elements on one kind of site, as in a solid solution, would usually lower the conductivity, and greatly if their masses differ widely.", "The conductivity is a mean over directions, for the perfect lattice as it is at 0 K, whether or not that survives to this temperature.", "The force constants were fitted to the forces in 42 randomly displaced supercells, with Born charges found by perturbation theory with r²SCAN.", "The strongest bonds set the cubic forces' share, which says little of a loosely held atom.", "The carriers' medians are weighted by the heat that each mode carries, and that of the free path needn't be the product of the other two. These medians follow whichever modes still carry the heat, so more scattering can raise them.", "Branches are counted from the lowest at each wavevector.", "The phonons' mesh has 729 wavevectors, and a listed mode's share of the heat is that of all its equivalent wavevectors together. The modes nearest Γ also stand for the longer waves that the mesh misses, so their shares, and those of the lowest frequencies, depend on the mesh.", "Tunnelling between branches is in the conductivity, and is left out of the shares of the heat and of the medians.", "The grains' walls are taken to scatter every phonon.", "An element's sites are numbered in the order in which the structure lists them.", "Wavevectors q are in the reciprocal axes of the conventional cell.", "The values leave out spin–orbit coupling.", "The remaining notes are on the crystal's structure and ground state.", "The gap in r²SCAN is typically 20 to 30% too narrow, by our tests."], "values": {"conductivity_W_per_m_K": 11, "isotopically_pure_conductivity_W_per_m_K": 12, "conductivity_in_100_nm_grains_W_per_m_K": 7.1, "frequency_below_which_heat_is_carried_in_100_nm_grains_cm-1": {"50%": 123, "90%": 330}, "percent_of_heat_by_the_lowest_three_branches_in_100_nm_grains": 73, "lattice_thermal_diffusivity_mm2_per_s": 3.8, "isochoric_heat_capacity_MJ_per_m3_K": 3.01, "heat_carriers": {"median_free_path_nm": 55, "median_speed_km_per_s": 4.6, "median_lifetime_ps": 9.3, "percent_of_heat_capacity_that_carries_half_the_heat": 0.75}, "frequency_below_which_heat_is_carried_cm-1": {"50%": 98, "90%": 265}, "percent_of_heat_by_frequency_cm-1": {"0 to 50": 16, "50 to 100": 33, "100 to 150": 29, "150 to 200": 6, "200 to 250": 4, "250 to 300": 5, "300 to 350": 2, "over 350": 5}, "percent_of_heat_by_branch": {"1": 19, "2": 37, "3": 27, "4": 0, "5": 0, "6": 0, "7 to 45": 16}, "modes_that_carry_the_most_heat": [{"branch": 3, "at": "q = (1/9, 1/9, 1/9)", "equivalent_wavevectors": 8, "frequency_cm-1": 63, "speed_km_per_s": 8.2, "lifetime_ps": 31, "percent_of_heat": 10.3}, {"branch": 2, "at": "q = (2/9, 0, 0)", "equivalent_wavevectors": 6, "frequency_cm-1": 46, "speed_km_per_s": 5.2, "lifetime_ps": 65, "percent_of_heat": 6.0}, {"branch": 1, "at": "q = (2/9, 0, 0)", "equivalent_wavevectors": 6, "frequency_cm-1": 46, "speed_km_per_s": 5.2, "lifetime_ps": 65, "percent_of_heat": 6.0}, {"branch": 2, "at": "q = (2/9, 2/9, 0)", "equivalent_wavevectors": 12, "frequency_cm-1": 66, "speed_km_per_s": 5.2, "lifetime_ps": 34, "percent_of_heat": 5.4}, {"branch": 3, "at": "q = (1/3, 1/9, 1/9)", "equivalent_wavevectors": 24, "frequency_cm-1": 111, "speed_km_per_s": 7.0, "lifetime_ps": 7.9, "percent_of_heat": 4.0}, {"branch": 2, "at": "q = (4/9, 2/9, 0)", "equivalent_wavevectors": 24, "frequency_cm-1": 100, "speed_km_per_s": 4.7, "lifetime_ps": 19, "percent_of_heat": 3.9}, {"branch": 3, "at": "q = (2/9, 2/9, 0)", "equivalent_wavevectors": 12, "frequency_cm-1": 97, "speed_km_per_s": 7.2, "lifetime_ps": 10, "percent_of_heat": 3.1}, {"branch": 2, "at": "q = (1/3, 1/9, 1/9)", "equivalent_wavevectors": 24, "frequency_cm-1": 72, "speed_km_per_s": 4.6, "lifetime_ps": 12, "percent_of_heat": 2.7}], "heat_capacity_weighted_anharmonic_linewidth_percent_of_frequency": 1.6, "cubic_forces_at_classical_thermal_displacements_percent_of_harmonic": 14, "four_phonon_percent_of_heat_carrying_phonons_scattering": 4, "tunnelling_percent_of_conductivity": 6}, "structure": {"cell": {"a": 8.537}, "sites": [["Mg", "24d", 0, 0.25, 0.25], ["Sn", "4a", 0, 0, 0], ["O", "8c", 0.25, 0.25, 0.25], ["O", "24e", 0.2391, 0, 0]], "relaxed_in": "r²SCAN", "starting_structure": "a guess, made by putting other elements into a known structure and scaling its cell"}, "ground_state": {"method": "r²SCAN", "program": "dft", "energy_above_hull_meV_per_atom": 64, "magnetic_order": "none"}, "notes_on_the_results": {"notes": ["The conductivity would be 4% higher without four-phonon scattering, and unchanged in the relaxation-time approximation.", "Our own correction for the longest sound waves, which phono3py's mesh samples poorly, gives 13% of the conductivity.", "Tunnelling isn't calculated again for the mean values without four-phonon scattering, with one isotope of each element and in grains, but is held at 0.63 W/(m K).", "By the fitted force constants, the lowest optical mode at Γ is 179 cm⁻¹, with 97% of its kinetic energy on Mg; and the lowest mode of the waves that double the cell, at L, is 114 cm⁻¹, moving the atoms mostly across the wavevector, with 49% of its kinetic energy on Sn, 27% on Mg and 24% on O (20% on O2).", "A separate calculation of its harmonic spectrum, by frozen waves, found no imaginary mode at its own wavevectors."]}, "run_times": {"this_property": ["Drawing of randomly displaced supercells: 1 s on 4 vCPUs (Intel Xeon).", "r²SCAN single point, 28 runs: from 12 s (45 atoms, 4 k-points) to 26 s (75 atoms, 4 k-points) on 4 vCPUs (AMD EPYC), summing to 9.1 min.", "r²SCAN single point, 18 runs: from 9 s (60 atoms, 2×2×2 k-mesh) to 20 s (75 atoms, 12 k-points) on 16 vCPUs (AMD EPYC), summing to 3.6 min.", "r²SCAN DFPT permittivity and Born charges with their ground state (15 atoms, 4×4×4 k-mesh, further k-points of its own for the field's response): 15 s on 4 vCPUs (AMD EPYC).", "phono3py and FourPhonon, phonon Boltzmann transport with three-phonon scattering and randomly sampled four-phonon processes, after a fit of force constants to given forces (15 atoms, 729 three-phonon q-points): 1.8 min on 16 vCPUs (AMD EPYC).", "Together these used 2.1 vCPU-hours."]}}